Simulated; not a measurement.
{"subject": "Diffusion of H along the coincidence interface of Cu(111) with Al-terminated α-Al2O3(0001)", "series": ["Solutes and the host's own atoms diffusing along the coincidence interface of Cu(111) with Al-terminated α-Al2O3(0001), in which the moving element changes", "Diffusion of H along interfaces of Cu (fcc), in which the liner or cap changes"], "method": "Plane-wave PAW r²SCAN, at a cutoff of 540 eV, with no spin–orbit coupling, zero-point energy, tunnelling or entropy. The periodic cell has 175 sites and one defect, 9.1 Å from its images. Its size is fixed, as are the atoms at its second interface, 15.0 Å away through the Cu and 10.1 Å on the other side. The perfect crystal's cell has 108 sites, and meshes that are about as dense. A learned potential proposed the defect's forms and the hops between them, some of several atoms at once, from 4.5 Å into the Cu, where heights are negative, to 1.0 Å beyond the interface. The guest wasn't tried on the sites of the Al2O3 or inside that, where it may lie lower. An optimiser of ours then relaxed on r²SCAN's forces the forms that might be lowest, and the forms and saddles of the lowest routes, aiming at 0.03 eV/Å, on 6 k-points and with a Gaussian smearing of 0.25 eV. Those runs had no spin. Hops in which atoms pass from site to site in a ring round the cell were left out. Each relaxed hop was traced from end to end, in steps that move no atom by more than about 0.7 Å, so a short one may have no points but its ends and its top. No frequencies were calculated. Each energy is a single point on 33 k-points, with a search for lower electronic states, extrapolated from a smearing of 0.15 eV. There the program solves a few k-points and interpolates to the rest, and the search's trials take a coarser mesh. The other methods are such single points on r²SCAN's deciding structures, on 33 k-points, scaled to their own volume of Cu: PBEsol (510 eV, lengths × 0.9964) and RPBE (510 eV, lengths × 1.0269). Lengths, charges and moments are r²SCAN's. A route is a chain of hops that carries H on without end, at least partly along the named direction, and its migration barrier is its highest point over that defect's lowest form. Each activation energy counts from the lowest state in its own cell, so where the interface binds the mover it can have a higher one than the crystal and still carry more. An activation energy adds the cost of forming that defect from the lowest state of H in the same cell, with the host's atoms taken from or given to the perfect crystal. H was made to travel only as an interstitial.", "known_errors": "In random cases without a gap, a second search, twice as hard and on another potential, changed the easiest direction's value by 0.03 eV on average (2% of the mean value), and by over 0.1 eV in 4 of 32, and the other direction's by 0.02 eV on average (1% of the mean value), and by over 0.1 eV in 3 of 32. In tests, mostly of metals' grain boundaries, a new search in a cell of about twice the area changed the easiest direction's value by 0.15 eV on average (8% of the mean value), and by over 0.1 eV in 7 of 12, and the other direction's by 0.13 eV on average (6% of the mean value), and by over 0.1 eV in 3 of 11. One ordered boundary or interface at 0 K isn't a real one, which is more disordered and has many routes.", "lab_check": "This sort missed its lab check, of activation energies along wires' interfaces. Differences between liners or caps were off by 0.39 eV, or 128% of their measured size. Real liners and caps are often amorphous, and ours are crystals.", "clean_interface": {"method": "r²SCAN", "surface_cells_of_wire_and_partner": [13, 4], "angle_between_their_shortest_lattice_vectors_deg": 13.9, "wire_strain_percent": 0, "partner_principal_strains_percent": [-4.2, -4.2], "wire_thickness_A": 15.0, "partner_thickness_A": 10.1, "wire_atoms_in_a_full_layer": 13, "wire_atoms_added_at_the_interface": 4, "wires_outer_layers": [{"atoms": 4, "spacing_from_the_partners_first_layer_A": 0.79}, {"atoms": 13, "spacing_from_the_partners_first_layer_A": 2.64}], "pairs_across_the_interface": {"Cu-Al": {"shortest_A": 2.63, "within_3.04_A": {"pairs_per_nm2": 30.6, "mean_A": 2.77}}, "Cu-O": {"shortest_A": 2.0, "within_2.38_A": {"pairs_per_nm2": 16.7, "mean_A": 2.08}}}, "work_of_parting_one_layer_within_the_wire_J_m2": 2.94, "found_by": "learned potentials' searches over translations and the number of the wire's atoms, with the lowest forms relaxed in r²SCAN. The orientation and termination were chosen, and the interface was kept sharp."}, "in_the_perfect_crystal": [{"defect": "H on a site", "searched": {"PET-MAD": {"starts": 5, "forms": 1}, "r²SCAN": {"forms": 1}}, "forms": [{"form": "A", "H": {"neighbours_A": {"Cu": [1.69, 1.69, 1.69]}, "next_atom_beyond_those_A": 2.79, "Voronoi_volume_A3": 10.0, "from_the_nearest_Cu_site_A": 1.2, "Bader_charge_e": -0.24}, "over_the_lowest_form_eV": {"r²SCAN": 0.0}}], "lowest_form_over_the_lowest_state_of_H_here_eV": {"r²SCAN": 0.96, "PBEsol": 1.08, "RPBE": 0.85}}, {"defect": "H as an interstitial", "searched": {"PET-MAD": {"starts": 23, "forms": 2, "paths": 8}, "r²SCAN": {"forms": 2, "paths": 1}}, "forms": [{"form": "A", "H": {"neighbours_A": {"Cu": [1.83, 1.83, 1.83, 1.83, 1.83, 1.83]}, "next_atom_beyond_those_A": 3.11, "Voronoi_volume_A3": 6.1, "Bader_charge_e": -0.28}, "over_the_lowest_form_eV": {"r²SCAN": 0.0}}, {"form": "B", "H": {"neighbours_A": {"Cu": [1.64, 1.64, 1.64, 1.64]}, "next_atom_beyond_those_A": 2.98, "Voronoi_volume_A3": 7.0, "Bader_charge_e": -0.3}, "over_the_lowest_form_eV": {"r²SCAN": 0.21}}], "lowest_form_over_the_lowest_state_of_H_here_eV": {"r²SCAN": 0.0, "PBEsol": 0.0, "RPBE": 0.0}, "main_hops": [{"hop": 1, "between_forms": ["A", "B"], "atoms_that_move_A": [["H", 1.54]], "H_at_the_top": {"neighbours_A": {"Cu": [1.59, 1.59, 1.59]}, "next_atom_beyond_those_A": 2.13, "Voronoi_volume_A3": 6.9, "Bader_charge_e": -0.27}, "top_over_its_two_ends_eV": {"r²SCAN": [0.36, 0.15]}, "top_over_the_lowest_form_eV": {"r²SCAN": 0.36}}], "lowest_route_in_any_direction": {"hops_in_a_repeat": 2, "repeat_A": 2.53, "highest_hop": 1, "migration_barrier_eV": {"r²SCAN": 0.36, "PBEsol": 0.4, "RPBE": 0.31}}}], "at_the_interface": [{"defect": "H on a site", "searched": {"PET-MAD": {"starts": 28, "forms": 13}, "r²SCAN": {"forms": 2}}, "forms": [{"form": "A", "H": {"height_A": 1.04, "neighbours_A": {"O": [0.97]}, "next_atom_beyond_those_A": 1.93, "Voronoi_volume_A3": 9.5, "from_the_nearest_Cu_site_A": 0.98, "Bader_charge_e": 0.61}, "over_the_lowest_form_eV": {"r²SCAN": 0.0}}], "lowest_form_over_the_lowest_state_of_H_here_eV": {"r²SCAN": 0.0, "PBEsol": 0.0, "RPBE": 0.0}}, {"defect": "H as an interstitial", "searched": {"PET-MAD": {"starts": 97, "forms": 34, "paths": 290}, "r²SCAN": {"forms": 8, "paths": 5, "further_tops_looked_at": 14}}, "forms": [{"form": "A", "H": {"height_A": -0.6, "neighbours_A": {"Cu": [1.67, 1.82, 1.82], "Al": [1.88]}, "next_atom_beyond_those_A": 2.62, "Voronoi_volume_A3": 9.2, "Bader_charge_e": -0.54}, "over_the_lowest_form_eV": {"r²SCAN": 0.0}}, {"form": "B", "H": {"height_A": -0.57, "neighbours_A": {"Cu": [1.66, 1.75]}, "next_atom_beyond_those_A": 1.93, "Voronoi_volume_A3": 8.8, "Bader_charge_e": -0.44}, "over_the_lowest_form_eV": {"r²SCAN": 0.06}}, {"form": "C", "H": {"height_A": -0.56, "neighbours_A": {"Cu": [1.75, 1.76, 1.76], "Al": [1.81]}, "next_atom_beyond_those_A": 2.84, "Voronoi_volume_A3": 8.7, "Bader_charge_e": -0.61}, "over_the_lowest_form_eV": {"r²SCAN": 0.08}}, {"form": "D", "H": {"height_A": -0.64, "neighbours_A": {"Cu": [1.66, 1.75, 1.78, 1.78]}, "next_atom_beyond_those_A": 2.38, "Voronoi_volume_A3": 8.3, "Bader_charge_e": -0.34}, "over_the_lowest_form_eV": {"r²SCAN": 0.11}}, {"form": "E", "H": {"height_A": -0.76, "neighbours_A": {"Cu": [1.68, 1.68, 1.7]}, "next_atom_beyond_those_A": 2.39, "Voronoi_volume_A3": 9.6, "Bader_charge_e": -0.27}, "over_the_lowest_form_eV": {"r²SCAN": 0.11}}, {"form": "F", "H": {"height_A": -0.7, "neighbours_A": {"Cu": [1.66, 1.7, 1.75, 1.77]}, "next_atom_beyond_those_A": 2.6, "Voronoi_volume_A3": 8.6, "Bader_charge_e": -0.27}, "over_the_lowest_form_eV": {"r²SCAN": 0.11}}], "lowest_form_over_the_lowest_state_of_H_here_eV": {"r²SCAN": 0.26, "PBEsol": 0.48, "RPBE": 0.42}, "main_hops": [{"hop": 1, "between_forms": ["E", "D"], "atoms_that_move_A": [["H", 1.34]], "H_at_the_top": {"height_A": -0.6, "neighbours_A": {"Cu": [1.65, 1.69, 1.73]}, "next_atom_beyond_those_A": 2.35, "Voronoi_volume_A3": 9.0, "Bader_charge_e": -0.25}, "top_over_its_two_ends_eV": {"r²SCAN": [0.12, 0.13]}, "top_over_the_lowest_form_eV": {"r²SCAN": 0.23}}, {"hop": 2, "between_forms": ["D", "C"], "atoms_that_move_A": [["H", 1.56]], "H_at_the_top": {"height_A": -0.44, "neighbours_A": {"Cu": [1.67, 1.69, 2.12], "Al": [1.82]}, "next_atom_beyond_those_A": 2.49, "Voronoi_volume_A3": 8.8, "Bader_charge_e": -0.57}, "top_over_its_two_ends_eV": {"r²SCAN": [0.13, 0.16]}, "top_over_the_lowest_form_eV": {"r²SCAN": 0.23}}, {"hop": 3, "between_forms": ["B", "E"], "atoms_that_move_A": [["H", 2.22]], "H_at_the_top": {"height_A": -0.61, "neighbours_A": {"Cu": [1.63, 1.64]}, "next_atom_beyond_those_A": 2.29, "Voronoi_volume_A3": 9.6, "Bader_charge_e": -0.32}, "top_over_its_two_ends_eV": {"r²SCAN": [0.22, 0.16]}, "top_over_the_lowest_form_eV": {"r²SCAN": 0.27}}, {"hop": 4, "between_forms": ["B", "F"], "atoms_that_move_A": [["H", 1.81]], "H_at_the_top": {"height_A": -0.45, "neighbours_A": {"Cu": [1.59, 1.73]}, "next_atom_beyond_those_A": 2.06, "Voronoi_volume_A3": 9.2, "Bader_charge_e": -0.38}, "top_over_its_two_ends_eV": {"r²SCAN": [0.23, 0.18]}, "top_over_the_lowest_form_eV": {"r²SCAN": 0.29}}], "lowest_route_along_[-101]": {"hops_in_a_repeat": 8, "repeat_A": {"[-101]": 8.85, "[1-21]": 2.19}, "highest_hop": 4, "migration_barrier_eV": {"r²SCAN": 0.29, "PBEsol": 0.2, "RPBE": 0.28}}, "lowest_route_along_[1-21]": {"hops_in_a_repeat": 8, "repeat_A": {"[-101]": 8.85, "[1-21]": 2.19}, "highest_hop": 4, "migration_barrier_eV": {"r²SCAN": 0.29, "PBEsol": 0.2, "RPBE": 0.28}}}], "result": {"in the perfect crystal": {"carried_in_r²SCAN_by": "H as an interstitial", "activation_energy_eV": {"r²SCAN": 0.36, "PBEsol": 0.4, "RPBE": 0.31}}, "along [-101]": {"carried_in_r²SCAN_by": "H as an interstitial", "activation_energy_eV": {"r²SCAN": 0.55, "PBEsol": 0.68, "RPBE": 0.7}}, "along [1-21]": {"carried_in_r²SCAN_by": "H as an interstitial", "activation_energy_eV": {"r²SCAN": 0.55, "PBEsol": 0.68, "RPBE": 0.7}}, "easiest_direction_less_the_perfect_crystal_eV": {"r²SCAN": 0.19, "PBEsol": 0.28, "RPBE": 0.39}, "with_the_segregation_energy_counted": {"about": "That difference plus the segregation energy is the change in the activation energy of the flux of H, while it's dilute and in equilibrium with the perfect crystal. A strongly bound one soon fills its sites, and then gains less."}, "log10_rates": {"about": "The common logarithm of (kT/h) exp(−E/kT), per second, with that activation energy as E. The prefactor is assumed, and entropies and correlation are left out, so it may be off by a few powers of ten.", "at_100_C": {"easiest direction": {"r²SCAN": 5.5, "PBEsol": 3.7, "RPBE": 3.4, "spread": 2.1}, "perfect crystal": {"r²SCAN": 8.0, "PBEsol": 7.5, "RPBE": 8.7, "spread": 1.2}}, "at_400_C": {"easiest direction": {"r²SCAN": 9.0, "PBEsol": 8.1, "RPBE": 7.9, "spread": 1.1}, "perfect crystal": {"r²SCAN": 10.5, "PBEsol": 10.2, "RPBE": 10.8, "spread": 0.6}}}}, "structures": {"of": "H as an interstitial, at the interface, relaxed in r²SCAN", "cell_A": [[8.8491, 2.1896, 0.0], [-6.3208, 6.5688, 0.0], [0.0, 0.0, 25.072]], "interface_at_z_A": 12.54, "symbols": "Cu Cu Cu Cu Cu Cu Cu Cu Cu Cu Cu Cu Cu O O O O O O O O O O O O Al Al Al Al Cu Cu Cu Cu Cu Cu Cu Cu Cu Cu Cu Cu Cu Cu Cu Cu Cu Cu Cu Cu Cu Cu Cu Cu Cu Cu Cu Cu Cu Cu Cu Cu Cu Cu Cu Cu Cu Cu Cu Cu Cu Cu Cu Cu Cu Cu Cu Cu Cu Cu Cu Cu Cu Cu Cu Cu Cu Cu Cu Cu Cu Cu Cu Cu Cu Cu Cu Cu Cu Cu Cu Cu Cu Cu Cu Cu Cu Cu Al Al Al Al O O O O O O O O O O O O Al Al Al Al Al Al Al Al O O O O O O O O O O O O Al Al Al Al Al Al Al Al O O O O O O O O O O O O Al Al Al Al Al Al Al Al Cu Cu Cu Cu H", "lowest_form_A": [[3.82, 5.11, 23.73], [2.57, 7.31, 23.79], [7.57, 2.88, 23.79], [-2.49, 2.88, 23.58], [-3.76, 5.08, 23.58], [1.24, 0.76, 23.79], [0.01, 2.96, 23.58], [-1.26, 5.11, 23.91], [-2.58, 7.28, 23.58], [2.52, 2.94, 23.73], [1.28, 5.16, 23.58], [-0.04, 7.29, 23.58], [5.05, 2.9, 23.73], [1.09, 8.31, 20.95], [-5.21, 5.55, 20.95], [0.33, 1.47, 20.95], [4.24, 5.03, 20.96], [-2.05, 2.28, 20.99], [-2.84, 4.76, 20.97], [-3.32, 7.21, 20.99], [-0.78, 6.64, 20.97], [4.77, 2.58, 20.96], [-0.18, 3.92, 20.97], [2.38, 3.34, 20.96], [1.58, 5.84, 20.99], [3.16, 6.22, 21.51], [6.34, 2.92, 21.51], [-1.26, 5.11, 21.52], [1.89, 1.81, 21.51], [5.07, 4.36, 0.66], [3.82, 6.57, 0.68], [-6.32, 6.56, 0.73], [-1.25, 2.21, 0.64], [-2.55, 4.33, 0.68], [-3.77, 6.54, 0.64], [1.25, 2.2, 0.68], [0.05, 4.36, 0.68], [-1.28, 6.61, 0.68], [3.78, 2.18, 0.66], [2.54, 4.39, 0.66], [1.24, 6.56, 0.64], [6.32, 2.16, 0.68], [6.34, 3.63, 2.71], [5.06, 5.81, 2.74], [-5.05, 5.82, 2.74], [0.0, 1.45, 2.74], [-1.25, 3.64, 2.72], [-2.52, 5.82, 2.72], [2.53, 1.44, 2.71], [1.28, 3.64, 2.74], [-0.0, 5.82, 2.72], [5.05, 1.45, 2.74], [3.8, 3.63, 2.72], [2.53, 5.83, 2.71], [1.26, 8.01, 2.74], [-2.52, 2.9, 4.78], [-3.78, 5.09, 4.78], [1.27, 0.71, 4.8], [0.0, 2.9, 4.79], [-1.26, 5.09, 4.78], [-2.53, 7.28, 4.78], [2.54, 2.9, 4.78], [1.27, 5.09, 4.78], [0.0, 7.28, 4.78], [5.06, 2.9, 4.78], [3.8, 5.08, 4.78], [2.53, 7.28, 4.79], [7.59, 2.9, 4.79], [-1.26, 2.16, 6.86], [-2.53, 4.36, 6.83], [-3.79, 6.54, 6.87], [1.27, 2.16, 6.84], [0.0, 4.35, 6.83], [-1.26, 6.54, 6.83], [3.78, 2.16, 6.84], [2.54, 4.36, 6.84], [1.27, 6.54, 6.86], [6.33, 2.16, 6.84], [5.07, 4.34, 6.84], [3.8, 6.54, 6.83], [-6.32, 6.54, 6.86], [0.02, 1.41, 8.9], [-1.29, 3.62, 8.89], [-2.49, 5.82, 8.9], [2.52, 1.42, 8.96], [1.29, 3.64, 8.86], [0.0, 5.77, 8.9], [5.03, 1.43, 8.86], [3.79, 3.61, 8.89], [2.54, 5.83, 8.93], [1.27, 8.01, 8.92], [6.34, 3.59, 8.95], [5.07, 5.77, 8.86], [-5.06, 5.8, 8.91], [1.25, 0.68, 11.08], [0.07, 2.93, 10.81], [-1.25, 5.01, 11.03], [-2.58, 7.22, 11.05], [2.5, 2.93, 10.96], [1.28, 5.09, 11.07], [-0.06, 7.27, 10.82], [5.03, 2.87, 10.97], [3.83, 5.09, 10.93], [2.54, 7.3, 11.07], [7.63, 2.88, 11.08], [-2.53, 2.84, 11.07], [-3.76, 4.98, 10.82], [4.46, 1.1, 13.73], [1.26, 4.35, 13.65], [-6.32, 6.57, 13.64], [5.67, 5.49, 13.64], [0.21, 5.55, 14.34], [-2.38, 6.15, 14.34], [-1.63, 3.61, 14.35], [3.36, 2.28, 14.33], [0.75, 2.84, 14.31], [-4.78, 6.9, 14.38], [-4.24, 4.48, 14.31], [2.06, 7.26, 14.39], [2.8, 4.71, 14.37], [-1.06, 1.16, 14.37], [5.19, 3.97, 14.34], [-0.3, 7.99, 14.34], [-1.26, 5.11, 15.29], [1.89, 1.84, 15.29], [3.17, 6.2, 15.3], [6.31, 2.92, 15.3], [-0.64, 2.55, 15.63], [-3.79, 5.84, 15.63], [3.79, 3.65, 15.63], [0.64, 6.94, 15.63], [6.71, 4.28, 16.55], [0.52, 1.49, 16.55], [-0.28, 4.09, 16.54], [3.56, 7.56, 16.55], [-2.64, 4.77, 16.54], [2.88, 0.81, 16.54], [2.29, 3.19, 16.54], [4.94, 2.58, 16.54], [4.15, 5.18, 16.55], [-0.87, 6.47, 16.54], [1.79, 5.86, 16.55], [7.3, 1.9, 16.56], [-6.32, 6.57, 17.46], [-3.16, 3.28, 17.46], [-1.9, 7.66, 17.46], [1.26, 4.38, 17.46], [-1.26, 5.11, 17.91], [1.9, 1.83, 17.9], [3.16, 6.2, 17.91], [6.32, 2.92, 17.91], [0.85, 3.02, 18.76], [-1.78, 3.61, 18.77], [-0.98, 1.04, 18.76], [-2.31, 6.3, 18.77], [-4.93, 6.9, 18.76], [-4.13, 4.32, 18.76], [5.28, 4.11, 18.77], [2.65, 4.7, 18.77], [3.45, 2.13, 18.77], [2.12, 7.39, 18.76], [-0.51, 7.99, 18.76], [0.29, 5.41, 18.77], [-0.63, 2.55, 19.8], [-3.79, 5.84, 19.8], [3.79, 3.65, 19.81], [0.63, 6.93, 19.8], [-6.32, 6.57, 20.02], [5.68, 5.48, 20.04], [4.43, 1.1, 20.04], [1.27, 4.37, 20.04], [0.92, 6.77, 12.84], [3.76, 3.72, 12.85], [-3.85, 6.02, 12.84], [-0.83, 2.44, 12.84], [-1.35, 7.9, 11.94]], "top_of_the_easiest_route_A": [[3.82, 5.11, 23.73], [2.57, 7.31, 23.79], [7.57, 2.88, 23.79], [-2.49, 2.88, 23.58], [-3.76, 5.08, 23.58], [1.24, 0.76, 23.79], [0.01, 2.96, 23.58], [-1.26, 5.11, 23.91], [-2.58, 7.28, 23.58], [2.52, 2.94, 23.73], [1.28, 5.16, 23.58], [-0.04, 7.29, 23.58], [5.05, 2.9, 23.73], [1.09, 8.31, 20.95], [-5.21, 5.55, 20.95], [0.33, 1.47, 20.95], [4.24, 5.03, 20.96], [-2.05, 2.28, 20.99], [-2.84, 4.76, 20.97], [-3.32, 7.21, 20.99], [-0.78, 6.64, 20.97], [4.77, 2.58, 20.96], [-0.18, 3.92, 20.97], [2.38, 3.34, 20.96], [1.58, 5.84, 20.99], [3.16, 6.22, 21.51], [6.34, 2.92, 21.51], [-1.26, 5.11, 21.52], [1.89, 1.81, 21.51], [5.07, 4.35, 0.66], [3.82, 6.56, 0.68], [-6.32, 6.55, 0.73], [-1.25, 2.2, 0.65], [-2.55, 4.33, 0.68], [-3.77, 6.53, 0.64], [1.25, 2.19, 0.69], [0.05, 4.36, 0.68], [-1.28, 6.6, 0.69], [3.78, 2.17, 0.66], [2.54, 4.38, 0.66], [1.24, 6.55, 0.64], [6.32, 2.15, 0.68], [6.33, 3.62, 2.71], [5.06, 5.8, 2.74], [-5.05, 5.8, 2.74], [0.0, 1.43, 2.74], [-1.26, 3.62, 2.72], [-2.52, 5.8, 2.72], [2.53, 1.42, 2.71], [1.28, 3.62, 2.74], [-0.0, 5.81, 2.72], [5.06, 1.44, 2.74], [3.8, 3.62, 2.72], [2.53, 5.82, 2.71], [1.26, 7.99, 2.74], [-2.52, 2.87, 4.78], [-3.79, 5.06, 4.78], [1.27, 0.68, 4.8], [0.0, 2.88, 4.78], [-1.26, 5.07, 4.78], [-2.53, 7.25, 4.78], [2.53, 2.87, 4.78], [1.27, 5.07, 4.78], [0.0, 7.25, 4.78], [5.06, 2.88, 4.79], [3.8, 5.06, 4.78], [2.53, 7.25, 4.79], [7.59, 2.88, 4.8], [-1.26, 2.13, 6.87], [-2.52, 4.33, 6.83], [-3.78, 6.51, 6.86], [1.26, 2.13, 6.84], [0.01, 4.31, 6.83], [-1.26, 6.52, 6.83], [3.78, 2.13, 6.84], [2.54, 4.33, 6.84], [1.27, 6.51, 6.86], [6.33, 2.13, 6.85], [5.07, 4.31, 6.84], [3.8, 6.51, 6.84], [-6.32, 6.5, 6.86], [0.01, 1.36, 8.91], [-1.28, 3.59, 8.89], [-2.48, 5.78, 8.91], [2.5, 1.38, 8.94], [1.3, 3.6, 8.87], [0.01, 5.74, 8.87], [5.02, 1.4, 8.87], [3.81, 3.58, 8.89], [2.54, 5.79, 8.95], [1.28, 7.96, 8.92], [6.34, 3.55, 8.96], [5.08, 5.74, 8.87], [-5.05, 5.76, 8.91], [1.25, 0.64, 11.07], [0.07, 2.84, 10.79], [-1.26, 4.99, 11.05], [-2.55, 7.22, 11.06], [2.54, 2.85, 10.95], [1.33, 5.04, 11.07], [-0.1, 7.24, 10.79], [5.04, 2.8, 11.0], [3.84, 5.04, 10.94], [2.57, 7.26, 11.05], [7.62, 2.8, 11.13], [-2.52, 2.8, 11.06], [-3.74, 4.94, 10.84], [4.44, 1.11, 13.64], [1.24, 4.39, 13.7], [-6.32, 6.58, 13.64], [5.67, 5.49, 13.64], [0.21, 5.57, 14.4], [-2.38, 6.18, 14.35], [-1.62, 3.62, 14.35], [3.37, 2.28, 14.35], [0.76, 2.85, 14.3], [-4.78, 6.92, 14.37], [-4.23, 4.49, 14.31], [2.06, 7.27, 14.38], [2.81, 4.72, 14.35], [-1.06, 1.17, 14.38], [5.2, 3.98, 14.34], [-0.32, 8.0, 14.3], [-1.27, 5.12, 15.3], [1.89, 1.84, 15.29], [3.18, 6.21, 15.3], [6.31, 2.92, 15.29], [-0.64, 2.56, 15.63], [-3.79, 5.85, 15.63], [3.8, 3.66, 15.63], [0.63, 6.93, 15.64], [6.71, 4.28, 16.55], [0.52, 1.5, 16.55], [-0.29, 4.09, 16.55], [3.56, 7.57, 16.55], [-2.64, 4.78, 16.55], [2.88, 0.82, 16.55], [2.28, 3.2, 16.54], [4.94, 2.58, 16.54], [4.15, 5.19, 16.54], [-0.87, 6.48, 16.56], [1.79, 5.87, 16.56], [7.3, 1.9, 16.55], [-6.32, 6.57, 17.45], [-3.16, 3.29, 17.46], [-1.9, 7.67, 17.47], [1.26, 4.39, 17.46], [-1.26, 5.11, 17.91], [1.9, 1.83, 17.9], [3.16, 6.21, 17.91], [6.32, 2.92, 17.91], [0.85, 3.02, 18.76], [-1.78, 3.61, 18.77], [-0.98, 1.04, 18.76], [-2.31, 6.3, 18.77], [-4.93, 6.9, 18.76], [-4.13, 4.32, 18.76], [5.28, 4.11, 18.77], [2.65, 4.71, 18.77], [3.45, 2.13, 18.77], [2.12, 7.4, 18.76], [-0.51, 7.99, 18.76], [0.29, 5.42, 18.77], [-0.63, 2.56, 19.8], [-3.79, 5.84, 19.8], [3.79, 3.65, 19.81], [0.63, 6.93, 19.8], [-6.32, 6.57, 20.02], [5.68, 5.48, 20.04], [4.43, 1.1, 20.04], [1.27, 4.37, 20.04], [0.86, 6.95, 12.82], [3.76, 3.65, 12.86], [-3.79, 6.03, 12.85], [-0.85, 2.42, 12.83], [0.12, 5.18, 12.08]]}, "run_times": ["search for forms and paths on the learned potential PET-MAD, 14 runs (108 to 176 atoms): 2 to 779 s each on 8 vCPUs (AMD EPYC, Intel Xeon).", "search for forms and paths on the learned potential PET-MAD, 2 runs (175 to 176 atoms): 3 to 3,403 s each on 16 vCPUs (AMD EPYC).", "force constants on the learned potential PET-MAD, from which DFT's optimiser starts, 8 runs (175 to 176 atoms): 50 to 186 s each on 8 vCPUs (AMD EPYC, Intel Xeon).", "r²SCAN relaxations of forms, paths and saddles in the DFT code, 11 runs (175 to 176 atoms): 10 to 160 s each on one H100.", "r²SCAN single point, with a search for lower electronic states, in the DFT code, 15 runs (108 to 176 atoms): 39 to 65 s each on one H100.", "PBEsol stresses of the perfect crystal, for its lattice, in the DFT code (1 atoms): 4 s on 16 vCPUs (AMD EPYC).", "PBEsol single point, with a search for lower electronic states, in the DFT code, 8 runs (108 to 176 atoms): 23 to 38 s each on one H100.", "RPBE stresses of the perfect crystal, for its lattice, in the DFT code (1 atoms): 5 s on 16 vCPUs (AMD EPYC).", "RPBE single point, with a search for lower electronic states, in the DFT code, 8 runs (108 to 176 atoms): 25 to 34 s each on one H100.", "r²SCAN single point, with a search for lower electronic states, in the DFT code, 2 runs (108 to 175 atoms): 441 to 861 s each on 16 vCPUs (AMD EPYC).", "PBEsol single point, with a search for lower electronic states, in the DFT code, 2 runs (108 to 175 atoms): 281 to 433 s each on 16 vCPUs (AMD EPYC).", "RPBE single point, with a search for lower electronic states, in the DFT code, 2 runs (108 to 175 atoms): 298 to 489 s each on 16 vCPUs (AMD EPYC).", "r²SCAN relaxations of forms, paths and saddles in the DFT code, 4 runs (108 to 109 atoms): 122 to 350 s each on 8 vCPUs (AMD EPYC, AMD EPYC 9755, Intel Xeon)."]}